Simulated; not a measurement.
{"material": "I4/mmm SrO₂(001) on F-43m BN(110)", "family": "junctions of semiconductors and insulators", "design": {"substrate": "BN F-43m", "film": "SrO2", "fit": 1}, "method": "One abrupt interface between two stoichiometric slabs in vacuum, at 0 K, with the film strained to the substrate. Indices are on the axes of each space group's standard setting. Each crystal was relaxed beforehand in r²SCAN+rVV10 in VASP. The learned potential PET-MAD ranked its faces and endings, and with D3 chose the arrangement, and but for magnetic metals and some other magnets set the film's thinning and inner displacements and each slab's far face, which DFT holds as they are. r²SCAN+rVV10 in our DFT code (PAW, 480 eV, dipole correction) relaxed up to 6 Å on each side of the interface, and the same atoms of each slab alone, for up to three pairs of endings. The values are those of the pair with the highest work of separation less the cost of its two cuts, which is the potential's less what the bare slabs gain in DFT. Band edges are those of the unstrained bulk crystals in HSE06, plus any spin–orbit shift from r²SCAN in VASP, lined up by the atoms' potentials in each slab's middle, and followed to the interface along any field there.", "check_against_measurements": {"summary": "The valence offsets were compared with published measurements on 103 pairs, whatever face was measured, and the conduction offsets on 40, many of them derived from measured gaps. They were 0.91 and 0.93 eV off (root mean square). Half of the valence offsets were within 0.38 eV, but 19 missed by over 1 eV, and the worst by 3.9 eV. Sorted afterwards, those with a face that is said to be made neutral by a partly filled plane, or with a warning of a field, did no better than predicting no change, and those with a gap of over 6 eV were about 1.2 eV off. The work and the dipole are unchecked. About a fifth of the library was added after this comparison: most of its magnets, ordered alloys and semimetals, every crystal of over 24 atoms, and those with Pr, Nd or a noble gas.", "properties": {"valence offset": {"bar": "missed, with a mean error in a change of 0.92 eV, against a bar of 0.35 and 1.76 for predicting no change", "least_change_taken_as_resolved": "0.95 eV"}, "conduction offset": {"bar": "missed, with a mean error in a change of 0.70 eV, against a bar of 0.35 and 1.42 for predicting no change", "least_change_taken_as_resolved": "0.95 eV"}}}, "known_limit": "Our DFT code often warns that a k-mesh, which is shifted off Γ, lacks the crystal's symmetry. For 107 bulk crystals with that warning, the HSE06 gaps were within 0.1 eV of VASP's. Its effect on the slabs is untested.", "warnings": ["Nothing tests how far the two crystals would react in time, or whether this interface could be grown. Other faces, endings or oxygen contents can give very different values."], "substrate": {"formula": "BN", "space_group": "F-43m", "lattice_lengths_A": [3.611, 3.611, 3.611], "face": "(110)", "cells_in_the_ending": 1, "outer_planes_before_relaxing": "BN, BN at 1.3 Å, BN at 2.6 Å", "on_the_relaxed_bare_face": "each element's outermost atom lies at a depth of 0.0 Å for N and 0.2 Å for B", "hse06_gap_eV": 5.79, "r2scan_rvv10_gap_without_spin_orbit_coupling_eV": 4.96, "spin_orbit_coupling_included": false, "bare_ionisation_energy_eV": 7.95, "bare_electron_affinity_eV": 2.16}, "film": {"formula": "SrO2", "space_group": "I4/mmm", "lattice_lengths_A": [3.532, 3.532, 6.64], "face": "(001)", "cells_in_the_ending": 1, "outer_planes_before_relaxing": "O, Sr at 0.7 Å, O at 1.5 Å", "on_the_relaxed_bare_face": "each element's outermost atom lies at a depth of 0.0 Å for O and 0.8 Å for Sr", "note": "The lattice lengths are the unstrained crystal's, and the bare levels the strained film's.", "hse06_gap_eV": 4.7, "r2scan_rvv10_gap_without_spin_orbit_coupling_eV": 3.46, "spin_orbit_coupling_included": true, "bare_ionisation_energy_eV": 5.96, "bare_electron_affinity_eV": 1.26}, "fit": "3 cells of SrO₂(001) on 4 of BN(110), with [110] along [1-10], in 36.9 Å² and 142 atoms; the film is strained by +2.2% and −3.6% in the plane and +0.8% along its normal", "values": {"valence_offset_eV": 1.88, "conduction_offset_eV": 0.79, "work_of_separation_J_per_m2": 0.41, "shortest_distance_across_A": 2.58, "interface_dipole_eV": -0.11, "alignment": "staggered (type II), with the lower conduction edge in BN and the higher valence edge in SrO₂"}, "standard_errors": {}, "definitions": {"valence_offset_eV": "The film's valence edge less the substrate's.", "conduction_offset_eV": "The film's conduction edge less the substrate's.", "work_of_separation_J_per_m2": "The energy to part the interface into two relaxed slabs, with the film still strained.", "shortest_distance_across_A": "The shortest distance between an atom of the substrate and one of the film.", "interface_dipole_eV": "How far joining raises the film's levels against the substrate's, from where a common vacuum level puts them."}, "search": ["the learned potential PET-MAD, with D3's dispersion, relaxed 32 placings, and has a work of separation of 0.46 J/m² for this one", "BN ends, before relaxing and in one cell of its face, in BN, BN at 1.3 Å, BN at 2.6 Å", "SrO₂ ends, before relaxing and in one cell of its face, in O, Sr at 0.7 Å, O at 1.5 Å"], "other_endings": [], "bonding": "shortest distance across 2.58 Å (O–N, the film's atom first); contacts within 1.17 times their covalent radii and 0.7 Å of both atoms' shortest: none", "structure": {"cell_A": [[-5.106, 0.0, 0.0], [-2.553, -7.221, 0.0], [0.0, 0.0, 48.0]], "symbols": "B N B N B N B N B N B N B N B N B N B N B N B N B N B N B N B N B N B N B N B N B N B N B N B N B N B N B N B N B N B N B N B N B N B N B N B N B N B N B N B N B N B N B N B N O Sr O O Sr O O Sr O O Sr O O Sr O O Sr O O Sr O O Sr O O Sr O O Sr O O Sr O O Sr O O Sr O O Sr O O Sr O O Sr O O Sr O O Sr O", "substrate_atoms": 88, "positions_from_the_learned_potential_A": [[-5.11, -0.19, 7.45], [-3.83, -0.85, 7.23], [-3.83, -1.81, 8.45], [-5.11, -2.69, 8.47], [-5.11, -3.61, 9.79], [-3.83, -0.9, 9.78], [-3.83, -1.81, 11.05], [-5.11, -2.71, 11.05], [-5.11, -0.0, 12.32], [-3.83, -0.9, 12.32], [-3.83, -1.81, 13.6], [-5.11, -2.71, 13.6], [-5.11, -3.61, 14.88], [-3.83, -0.9, 14.88], [-3.83, -1.81, 16.15], [-5.11, -2.71, 16.15], [-5.11, -3.61, 17.4], [-3.83, -0.9, 17.42], [-3.83, -1.8, 18.73], [-5.11, -2.68, 18.73], [-5.11, -3.79, 19.75], [-3.83, -0.83, 19.96], [-2.55, -0.19, 7.45], [-1.28, -0.85, 7.23], [-1.28, -1.81, 8.45], [-2.55, -2.69, 8.47], [-2.55, -3.61, 9.79], [-1.28, -0.9, 9.78], [-1.28, -1.81, 11.05], [-2.55, -2.71, 11.05], [-2.55, -0.0, 12.32], [-1.28, -0.9, 12.32], [-1.28, -1.81, 13.6], [-2.55, -2.71, 13.6], [-2.55, -3.61, 14.88], [-1.28, -0.9, 14.88], [-1.28, -1.81, 16.15], [-2.55, -2.71, 16.15], [-2.55, -3.61, 17.4], [-1.28, -0.9, 17.43], [-1.28, -1.81, 18.73], [-2.55, -2.68, 18.73], [-2.55, -3.79, 19.75], [-1.28, -0.85, 19.99], [-5.11, -3.8, 7.45], [-3.83, -4.46, 7.23], [-3.83, -5.42, 8.45], [-5.11, -6.3, 8.47], [-2.55, -0.0, 9.79], [-3.83, -4.51, 9.78], [-3.83, -5.42, 11.05], [-5.11, -6.32, 11.05], [-5.11, -3.61, 12.32], [-3.83, -4.51, 12.32], [-3.83, -5.42, 13.6], [-5.11, -6.32, 13.6], [-2.55, 0.0, 14.88], [-3.83, -4.51, 14.88], [-3.83, -5.42, 16.15], [-5.11, -6.32, 16.15], [-2.55, -0.0, 17.4], [-3.83, -4.51, 17.43], [-3.83, -5.41, 18.74], [-5.1, -6.29, 18.74], [-2.55, -0.18, 19.75], [-3.83, -4.44, 20.0], [-2.55, -3.8, 7.45], [-6.38, -4.46, 7.23], [-6.38, -5.42, 8.45], [-2.55, -6.3, 8.47], [-5.11, -0.0, 9.79], [-6.38, -4.51, 9.78], [-6.38, -5.42, 11.05], [-2.55, -6.32, 11.05], [-2.55, -3.61, 12.32], [-6.38, -4.51, 12.32], [-6.38, -5.42, 13.6], [-2.55, -6.32, 13.6], [-5.11, 0.0, 14.88], [-6.38, -4.51, 14.88], [-6.38, -5.42, 16.15], [-2.55, -6.32, 16.15], [-5.11, -0.0, 17.4], [-6.38, -4.52, 17.42], [-6.38, -5.42, 18.73], [-2.56, -6.29, 18.74], [-5.11, -0.18, 19.75], [-6.38, -4.45, 19.95], [-6.38, -6.53, 40.77], [-3.83, -6.53, 39.97], [-6.38, -6.53, 39.26], [-3.84, -6.52, 37.4], [-6.39, -6.52, 36.65], [-3.82, -6.52, 35.91], [-6.37, -6.52, 34.06], [-3.82, -6.52, 33.31], [-6.37, -6.52, 32.56], [-3.82, -6.52, 30.72], [-6.37, -6.52, 29.97], [-3.82, -6.52, 29.22], [-6.37, -6.52, 27.37], [-3.83, -6.52, 26.62], [-6.4, -6.52, 25.89], [-3.83, -6.53, 24.02], [-6.39, -6.52, 23.34], [-3.83, -6.53, 22.52], [-1.28, -1.72, 40.77], [-3.83, -1.71, 39.97], [-1.27, -1.71, 39.26], [-3.84, -1.71, 37.4], [-1.28, -1.71, 36.65], [-3.82, -1.71, 35.91], [-1.27, -1.71, 34.06], [-3.82, -1.71, 33.31], [-1.27, -1.71, 32.56], [-3.82, -1.71, 30.72], [-1.27, -1.71, 29.97], [-3.82, -1.71, 29.22], [-1.27, -1.71, 27.37], [-3.84, -1.72, 26.59], [-1.3, -1.69, 25.88], [-3.83, -1.74, 24.04], [-1.28, -1.7, 23.18], [-3.83, -1.69, 22.54], [-3.83, -4.12, 40.77], [-6.38, -4.12, 39.97], [-3.83, -4.12, 39.26], [-6.39, -4.11, 37.4], [-3.83, -4.11, 36.65], [-6.37, -4.12, 35.91], [-3.82, -4.12, 34.06], [-6.37, -4.12, 33.31], [-3.82, -4.12, 32.56], [-6.37, -4.12, 30.72], [-3.82, -4.12, 29.97], [-6.37, -4.12, 29.22], [-3.82, -4.12, 27.37], [-6.39, -4.1, 26.6], [-3.85, -4.13, 25.88], [-6.38, -4.08, 24.05], [-3.83, -4.13, 23.22], [-6.39, -4.14, 22.56]], "relaxed_positions_A": [[-5.11, -0.19, 7.45], [-3.83, -0.85, 7.23], [-3.83, -1.81, 8.45], [-5.11, -2.69, 8.47], [-5.11, -3.61, 9.79], [-3.83, -0.9, 9.78], [-3.83, -1.81, 11.05], [-5.11, -2.71, 11.05], [-5.11, 0.0, 12.32], [-3.83, -0.9, 12.32], [-3.83, -1.81, 13.6], [-5.11, -2.71, 13.6], [-5.11, -3.61, 14.88], [-3.83, -0.9, 14.88], [-3.83, -1.81, 16.15], [-5.11, -2.71, 16.15], [-5.11, -3.62, 17.41], [-3.83, -0.91, 17.42], [-3.83, -1.81, 18.76], [-5.1, -2.69, 18.73], [-5.11, -3.79, 19.77], [-3.83, -0.84, 19.96], [-2.55, -0.19, 7.45], [-1.28, -0.85, 7.23], [-1.28, -1.81, 8.45], [-2.55, -2.69, 8.47], [-2.55, -3.61, 9.79], [-1.28, -0.9, 9.78], [-1.28, -1.81, 11.05], [-2.55, -2.71, 11.05], [-2.55, 0.0, 12.32], [-1.28, -0.9, 12.32], [-1.28, -1.81, 13.6], [-2.55, -2.71, 13.6], [-2.55, -3.61, 14.88], [-1.28, -0.9, 14.88], [-1.28, -1.81, 16.15], [-2.55, -2.71, 16.15], [-2.55, -3.62, 17.41], [-1.28, -0.91, 17.42], [-1.28, -1.82, 18.76], [-2.55, -2.69, 18.73], [-2.55, -3.79, 19.77], [-1.27, -0.86, 19.98], [-5.11, -3.8, 7.45], [-3.83, -4.46, 7.23], [-3.83, -5.42, 8.45], [-5.11, -6.3, 8.47], [-2.55, -0.0, 9.79], [-3.83, -4.51, 9.78], [-3.83, -5.42, 11.05], [-5.11, -6.32, 11.05], [-5.11, -3.61, 12.32], [-3.83, -4.51, 12.32], [-3.83, -5.42, 13.6], [-5.11, -6.32, 13.6], [-2.55, 0.0, 14.88], [-3.83, -4.51, 14.88], [-3.83, -5.42, 16.15], [-5.11, -6.32, 16.15], [-2.55, -0.01, 17.41], [-3.83, -4.52, 17.43], [-3.83, -5.42, 18.76], [-5.1, -6.3, 18.73], [-2.55, -0.18, 19.77], [-3.83, -4.44, 19.99], [-2.55, -3.8, 7.45], [-6.38, -4.46, 7.23], [-6.38, -5.42, 8.45], [-2.55, -6.3, 8.47], [-5.11, -0.0, 9.79], [-6.38, -4.51, 9.78], [-6.38, -5.42, 11.05], [-2.55, -6.32, 11.05], [-2.55, -3.61, 12.32], [-6.38, -4.51, 12.32], [-6.38, -5.42, 13.6], [-2.55, -6.32, 13.6], [-5.11, 0.0, 14.88], [-6.38, -4.51, 14.88], [-6.38, -5.42, 16.15], [-2.55, -6.32, 16.15], [-5.11, -0.01, 17.41], [-6.38, -4.52, 17.41], [-6.38, -5.42, 18.75], [-2.55, -6.3, 18.73], [-5.11, -0.18, 19.77], [-6.38, -4.46, 19.95], [-6.39, -6.53, 40.71], [-3.84, -6.52, 39.92], [-6.39, -6.52, 39.2], [-3.84, -6.52, 37.35], [-6.39, -6.52, 36.59], [-3.83, -6.52, 35.85], [-6.38, -6.52, 34.01], [-3.83, -6.52, 33.26], [-6.38, -6.52, 32.51], [-3.83, -6.52, 30.66], [-6.38, -6.52, 29.91], [-3.83, -6.52, 29.16], [-6.38, -6.52, 27.31], [-3.83, -6.52, 26.59], [-6.39, -6.52, 25.83], [-3.83, -6.52, 23.95], [-6.39, -6.52, 23.34], [-3.83, -6.52, 22.45], [-1.28, -1.71, 40.71], [-3.84, -1.71, 39.92], [-1.28, -1.71, 39.2], [-3.84, -1.7, 37.35], [-1.29, -1.7, 36.59], [-3.83, -1.7, 35.85], [-1.28, -1.7, 34.01], [-3.83, -1.7, 33.26], [-1.28, -1.7, 32.51], [-3.83, -1.7, 30.66], [-1.27, -1.7, 29.91], [-3.83, -1.7, 29.16], [-1.28, -1.7, 27.31], [-3.83, -1.71, 26.55], [-1.29, -1.69, 25.82], [-3.83, -1.73, 24.0], [-1.28, -1.69, 23.21], [-3.83, -1.69, 22.5], [-3.84, -4.12, 40.71], [-6.39, -4.12, 39.92], [-3.83, -4.12, 39.2], [-6.4, -4.11, 37.35], [-3.84, -4.11, 36.59], [-6.38, -4.11, 35.85], [-3.83, -4.11, 34.01], [-6.38, -4.11, 33.26], [-3.83, -4.11, 32.51], [-6.38, -4.11, 30.66], [-3.83, -4.11, 29.91], [-6.38, -4.11, 29.16], [-3.83, -4.11, 27.31], [-6.39, -4.1, 26.56], [-3.84, -4.13, 25.82], [-6.39, -4.08, 24.0], [-3.83, -4.12, 23.25], [-6.39, -4.12, 22.51]], "largest_force_eV_per_A": 0.198}, "run_times": ["structure search with the learned potential PET-MAD and D3 (142 atoms): 372 s on 16 vCPUs (Intel Xeon).", "r²SCAN+rVV10 potentials and edges of a bulk crystal in our DFT code, 2 runs (2 to 3 atoms): 5 to 7 s each on 16 vCPUs (AMD EPYC, Intel Xeon).", "HSE06 band edges of a bulk crystal in our DFT code, 2 runs (2 to 3 atoms): 6 to 8 s each on 16 vCPUs (AMD EPYC, Intel Xeon).", "r²SCAN+rVV10 relaxation of a slab in our DFT code, 3 runs (54 to 142 atoms): 52 to 503 s each on 16 vCPUs (AMD EPYC).", "r²SCAN+rVV10 single point of a slab in our DFT code, 3 runs (54 to 142 atoms): 33 to 134 s each on 16 vCPUs (AMD EPYC)."]}